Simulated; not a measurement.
{"title": "H dissolved in HfN, between its sites and at its vacancies", "series": ["H in conducting nitrides, at vacancies", "H in conducting nitrides, between the sites", "Light impurities in HfN, at Hf vacancies", "Light impurities in HfN, at N vacancies", "Light impurities in HfN, between the sites"], "method": "Plane-wave PAW DFT in VASP 6.6.1, in a neutral periodic cell of the ideal crystal, of fixed size, with no spin–orbit coupling. The supercells have no spin, though PBEsol tested the guest's main structures for a moment. The learned potentials PET-OMat-S 1.0 and PET-MAD-S 1.6 proposed structures and shaped the optimiser's steps, and give none of the values. r²SCAN relaxed them with quicker settings: a coarse 2×2×2 k-mesh, a smearing of 0.2 eV, a cutoff of 400 eV, and softer PAW datasets, some with fewer semicore shells. Those also gave the guest's force constants, by central differences with the host held still. Its final energies are single points at 500 eV, with the recommended or harder datasets, on a 6×6×6 mesh in the coarse mesh's density (Harris's energy), extrapolated from a smearing of 0.1 eV to none. For those each structure was given any symmetry that it had within 0.1 Å, and stretched to those datasets' lattice, which was relaxed at 800 eV. r²SCAN+rVV10, PBEsol and RPBE gave single points at those structures on the coarse mesh, stretched to each one's own lattice (for r²SCAN+rVV10 only to first order, by the pressure), and take r²SCAN's correction for the mesh and its force constants. Each relaxed its own gases and elements.", "search": "Each potential relaxed the guest from starts all over the crystal and within 2.8 Å of each vacancy, and shook the lowest forms. Forms with a neighbour of another element in the vacancy, and the guest at that neighbour's site, were also sought. r²SCAN screened the unlike low ones by single points, and relaxed the likeliest. A lower form can be missed, and the guest meets no other defect or guest. Twenty random cases were searched again, harder and from another seed but with the same potentials. They gave no lower interstitial, and one trap that was 0.04 eV lower. ", "definitions": "A solution energy is that of putting one guest atom in the crystal, in the lowest form found, and is positive where that costs energy. It's static unless it has the zero-point energies, of the guest and the gas alone. At a vacancy the guest may take the empty site or lie beside it, and the removed atom joins its own pure element (hexagonal close-packed Hf; N₂ gas), so those energies are lower in a crystal that is poor in that element, and the sites are not for one equilibrium. A binding energy is that gained when an interstitial guest meets a vacancy that is already there. A solubility is the guests per host atom in equilibrium with 1 bar of each named gas, for an ideal gas and guests that don't meet. Above about −2 it only says how far the guest's activity must fall for the solution to be dilute, and any compound that the guest forms with the host would cap it. Values at a temperature count the guest's own harmonic vibrations and its equivalent places, but not the host's vibrations, expansion, melting or changes of phase, which can be worth a decade or two. A relaxation volume is the defect's swelling of the crystal at a fixed shape: the rise in the cell's pressure times its volume, over the bulk modulus for an even scaling of the perfect crystal. A free crystal's can differ much where the crystal is anisotropic or its atoms shift under pressure, and a small one even in sign. The strain energy is roughly what the even swelling would release, and hasn't been taken off.", "known_errors": "We found no sound measurement for this sort of guest and host, so these values are unchecked. In tests, a still finer mesh moved solution and binding energies by up to 0.07 eV (6%) in eight cases, harder datasets at 600 eV by up to 0.04 eV (1%) in six, and a self-consistent density moved five solution energies by up to 0.03 eV (1%). Seventeen metals' vacancies were within 3% of a second program's. The fine mesh's own correction can be 0.6 eV (20 to 60%), so the other methods, which borrow it, aren't wholly independent. The cell's size wasn't tested. Relaxation volumes come from the coarse mesh, and were up to 12% off for five interstitials, and probably about 20% for copper's vacancy, though one doubtful test gave 50%.", "host": {"name": "HfN", "structure": "rock salt", "space_group": "Fm-3m (225)", "r²SCAN lattice constants, Å": [4.522, 4.522, 4.522], "r²SCAN bulk modulus, under a uniform stretch with no relaxation, GPa": 291, "supercell": "128 sites, about 13 Å or more from their images", "formation energy, eV per atom": {"r²SCAN": -1.92, "r²SCAN+rVV10": -2.01, "PBEsol": -1.9, "RPBE": -1.49}, "r²SCAN mean Bader charges, e": {"Hf": 1.97, "N": -1.97}}, "forms": {"as an interstitial": {"solution energy, eV": {"from H₂ gas": {"static": {"r²SCAN": 1.43, "r²SCAN+rVV10": 1.41, "PBEsol": 1.43, "RPBE": 1.56}, "with zero-point energies": {"r²SCAN": 1.57, "r²SCAN+rVV10": 1.55, "PBEsol": 1.57, "RPBE": 1.7}}}, "agreement": "r²SCAN, r²SCAN+rVV10, PBEsol and RPBE put the static solution energy from H₂ gas from 1.41 to 1.56 eV, a spread of 10% of r²SCAN's value.", "log₁₀ of the solubility in this form": {"under H₂": {"100 °C": {"r²SCAN": -24.1, "r²SCAN+rVV10": -23.8, "PBEsol": -24.1, "RPBE": -25.8}, "400 °C": {"r²SCAN": -15.0, "r²SCAN+rVV10": -14.8, "PBEsol": -15.0, "RPBE": -16.0}, "800 °C": {"r²SCAN": -10.8, "r²SCAN+rVV10": -10.7, "PBEsol": -10.8, "RPBE": -11.4}}}, "r²SCAN's lowest form": {"form": "The guest lies 1.95 Å from the nearest site, which is one of N.", "guest's nearest atoms' distances, Å": {"Hf": [1.92, 1.92, 1.92, 1.92], "N": [2.1, 2.1, 2.1, 2.1]}, "guest's Bader charge, e": -0.52, "guest's Bader volume, Å³": 3.4, "quanta of the guest's vibrations, meV": [184, 184, 184], "relaxation volume, Å³": 3.1, "strain energy of the fixed cell, eV": 0.01, "atoms around the guest (x y z from it, Å)": "Hf -1.11 -1.11 1.11; Hf -1.11 1.11 -1.11; Hf 1.11 -1.11 -1.11; Hf 1.11 1.11 1.11; N -1.21 -1.21 -1.21; N -1.21 1.21 1.21; N 1.21 -1.21 1.21; N 1.21 1.21 -1.21"}}, "at the Hf vacancy": {"lone vacancy's formation energy, eV": {"r²SCAN": 1.42, "r²SCAN+rVV10": 1.7, "PBEsol": 2.29, "RPBE": 1.2}, "solution energy, with the making of the vacancy, eV": {"from H₂ gas": {"static": {"r²SCAN": 2.57, "r²SCAN+rVV10": 2.79, "PBEsol": 3.09, "RPBE": 2.38}, "with zero-point energies": {"r²SCAN": 2.72, "r²SCAN+rVV10": 2.94, "PBEsol": 3.24, "RPBE": 2.53}}}, "binding energy, eV": {"static": {"r²SCAN": 0.28, "r²SCAN+rVV10": 0.32, "PBEsol": 0.63, "RPBE": 0.38}, "with zero-point energies": {"r²SCAN": 0.27, "r²SCAN+rVV10": 0.31, "PBEsol": 0.63, "RPBE": 0.38}}, "agreement": "r²SCAN, r²SCAN+rVV10, PBEsol and RPBE put the static binding energy from 0.28 to 0.63 eV, a spread of 125% of r²SCAN's value.", "log₁₀ of the vacancies per host atom that would trap half of the guests": {"100 °C": {"r²SCAN": -4.5, "r²SCAN+rVV10": -5.0, "PBEsol": -9.3, "RPBE": -5.9}, "400 °C": {"r²SCAN": -3.0, "r²SCAN+rVV10": -3.3, "PBEsol": -5.6, "RPBE": -3.8}, "800 °C": {"r²SCAN": -2.3, "r²SCAN+rVV10": -2.5, "PBEsol": -4.0, "RPBE": -2.8}}, "in r²SCAN": {"form": "The guest lies 1.1 Å from the nearest site, which is one of N. Site with no atom of its own within 0.7 Å: Hf (1.2 Å from the guest).", "guest's nearest atoms' distances, Å": {"N": [1.04]}, "guest's Bader charge, e": 0.46, "guest's Bader volume, Å³": 2.6, "quanta of the guest's vibrations, meV": [86, 86, 391], "relaxation volume, Å³": -1.8, "strain energy of the fixed cell, eV": 0.0, "atoms around the guest (x y z from it, Å)": "N 0.00 0.00 -1.04; Hf 0.00 -2.31 -1.06; Hf -2.31 0.00 -1.06; Hf 2.31 0.00 -1.06; Hf 0.00 2.31 -1.06; N 2.32 0.00 1.15; N 0.00 2.32 1.15; N 0.00 -2.32 1.15; N -2.32 0.00 1.15; Hf 2.21 -2.21 1.16; Hf -2.21 2.21 1.16; Hf 2.21 2.21 1.16; Hf -2.21 -2.21 1.16; N 2.25 -2.25 -1.09; N -2.25 2.25 -1.09; N 2.25 2.25 -1.09; N -2.25 -2.25 -1.09; Hf 0.00 0.00 -3.40; N 0.00 0.00 3.49"}}, "at the N vacancy": {"lone vacancy's formation energy, eV": {"r²SCAN": 3.41, "r²SCAN+rVV10": 3.6, "PBEsol": 3.45, "RPBE": 2.6}, "solution energy, with the making of the vacancy, eV": {"from H₂ gas": {"static": {"r²SCAN": 3.17, "r²SCAN+rVV10": 3.31, "PBEsol": 3.1, "RPBE": 2.61}, "with zero-point energies": {"r²SCAN": 3.17, "r²SCAN+rVV10": 3.31, "PBEsol": 3.11, "RPBE": 2.61}}}, "binding energy, eV": {"static": {"r²SCAN": 1.67, "r²SCAN+rVV10": 1.71, "PBEsol": 1.78, "RPBE": 1.55}, "with zero-point energies": {"r²SCAN": 1.81, "r²SCAN+rVV10": 1.85, "PBEsol": 1.92, "RPBE": 1.69}}, "agreement": "r²SCAN, r²SCAN+rVV10, PBEsol and RPBE put the static binding energy from 1.55 to 1.78 eV, a spread of 14% of r²SCAN's value.", "log₁₀ of the vacancies per host atom that would trap half of the guests": {"100 °C": {"r²SCAN": -24.5, "r²SCAN+rVV10": -25.0, "PBEsol": -26.0, "RPBE": -22.9}, "400 °C": {"r²SCAN": -13.8, "r²SCAN+rVV10": -14.1, "PBEsol": -14.6, "RPBE": -12.9}, "800 °C": {"r²SCAN": -8.9, "r²SCAN+rVV10": -9.1, "PBEsol": -9.4, "RPBE": -8.4}}, "in r²SCAN": {"form": "The guest is on a site of N, 0.0 Å from its centre.", "guest's nearest atoms' distances, Å": {"Hf": [2.23, 2.23, 2.23, 2.23, 2.23, 2.23]}, "guest's Bader charge, e": -0.95, "guest's Bader volume, Å³": 6.5, "quanta of the guest's vibrations, meV": [91, 91, 91], "relaxation volume, Å³": -0.1, "strain energy of the fixed cell, eV": 0.0, "atoms around the guest (x y z from it, Å)": "Hf -2.23 0.00 0.00; Hf 0.00 -2.23 0.00; Hf 0.00 0.00 2.23; Hf 0.00 0.00 -2.23; Hf 0.00 2.23 0.00; Hf 2.23 0.00 0.00; N 0.00 2.28 2.28; N 0.00 -2.28 -2.28; N 2.28 0.00 2.28; N 2.28 -2.28 0.00; N -2.28 0.00 -2.28; N -2.28 2.28 0.00; N 2.28 2.28 0.00; N 2.28 0.00 -2.28; N 0.00 2.28 -2.28; N -2.28 -2.28 0.00; N -2.28 0.00 2.28; N 0.00 -2.28 2.28"}}}, "run_times": ["a perfect crystal, relaxed in r²SCAN in VASP, 3 runs (2 atoms): 105 to 262 s each on 32 vCPUs (AMD EPYC, Intel Xeon).", "a perfect crystal, relaxed in PBEsol in VASP, 2 runs (2 atoms): 87 to 167 s each on 32 vCPUs (AMD EPYC).", "a perfect crystal, relaxed in RPBE in VASP, 2 runs (2 atoms): 69 to 115 s each on 32 vCPUs (AMD EPYC).", "a perfect crystal, relaxed in r²SCAN+rVV10 in VASP, 2 runs (2 atoms): 176 to 200 s each on 32 vCPUs (AMD EPYC).", "a reference gas, relaxed in r²SCAN in VASP, with its vibrations, 2 runs (2 atoms): 197 to 351 s each on 16 vCPUs (AMD EPYC).", "a reference gas, relaxed in PBEsol in VASP, with its vibrations, 2 runs (2 atoms): 131 to 195 s each on 16 vCPUs (AMD EPYC).", "a reference gas, relaxed in RPBE in VASP, with its vibrations, 2 runs (2 atoms): 90 to 185 s each on 16 vCPUs (AMD EPYC).", "a reference gas, relaxed in r²SCAN+rVV10 in VASP, with its vibrations, 2 runs (2 atoms): 550 to 1,448 s each on 16 vCPUs (AMD EPYC).", "single points in r²SCAN and r²SCAN+rVV10 in VASP, with Bader charges by critic2, and r²SCAN's levels on the fine mesh, 7 runs (127 to 129 atoms): 4,059 to 8,889 s each on 32 vCPUs (AMD EPYC, Intel Xeon).", "a PBEsol single point in VASP, on the coarse mesh, 7 runs (127 to 129 atoms): 1,040 to 2,064 s each on 16 vCPUs (AMD EPYC, Intel Xeon).", "a RPBE single point in VASP, on the coarse mesh, 7 runs (127 to 129 atoms): 1,247 to 1,951 s each on 16 vCPUs (AMD EPYC, Intel Xeon).", "a search for forms and paths with the learned potential PET-OMat-S 1.0, which only proposes structures (129 atoms): 457 s on 8 vCPUs (AMD EPYC).", "a search for forms and paths with the learned potential PET-MAD-S 1.6, which only proposes structures (129 atoms): 648 s on 8 vCPUs (AMD EPYC).", "the choice of the next runs, with any further paths from the learned potential PET-OMat-S 1.0, 3 runs: 1 to 3 s each on 4 vCPUs (AMD EPYC, Intel Xeon).", "a r²SCAN single point in VASP, to screen a proposed structure, 8 runs (128 to 129 atoms): 666 to 1,774 s each on 16 vCPUs (AMD EPYC, Intel Xeon).", "a r²SCAN relaxation in VASP, with the guest's force constants, 4 runs (128 to 129 atoms): 1,498 to 3,429 s each on 32 vCPUs (AMD EPYC).", "a r²SCAN search for a saddle in VASP, with the guest's force constants and a descent to its ends (129 atoms): 4,361 s on 32 vCPUs (AMD EPYC).", "PBEsol single points in VASP, with and without spin, 4 runs (128 to 129 atoms): 1,752 to 2,160 s each on 16 vCPUs (AMD EPYC).", "a search for single sites' forms with the learned potential PET-MAD-S 1.6, which only proposes structures, 2 runs (127 atoms): 495 to 572 s each on 4 vCPUs (AMD EPYC).", "a search for single sites' forms with the learned potential PET-OMat-S 1.0, which only proposes structures, 2 runs (127 atoms): 479 to 547 s each on 4 vCPUs (AMD EPYC).", "a r²SCAN relaxation in VASP, 2 runs (127 atoms): 927 to 1,387 s each on 32 vCPUs (AMD EPYC).", "a search for the guest's forms at a vacancy with the learned potential PET-OMat-S 1.0, which only proposes structures, 4 runs (128 atoms): 113 to 138 s each on 8 vCPUs (AMD EPYC, Intel Xeon).", "a search for the guest's forms at a vacancy with the learned potential PET-MAD-S 1.6, which only proposes structures, 2 runs (128 atoms): 125 to 208 s each on 8 vCPUs (AMD EPYC, Intel Xeon)."]}